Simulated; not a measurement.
{"subject": "Diffusion of Al along the Σ3 (111)[1-10] symmetric tilt boundary of Rh (fcc)", "series": ["Solutes and the host's own atoms diffusing along the Σ3 (111)[1-10] symmetric tilt boundary of Rh (fcc), in which the moving element changes", "Diffusion of Al along grain boundaries of Rh (fcc), in which the boundary changes", "Diffusion of Al along the Σ3 (111)[1-10] symmetric tilt boundary of metals, in which the host changes"], "method": "Plane-wave PAW r²SCAN, at a cutoff of 450 eV, with no spin–orbit coupling, zero-point energy, tunnelling or entropy. The periodic cell has 144 sites and one defect, 9.3 Å from its images. Its size is fixed, as are the atoms at its second boundary, 13.2 Å away. The perfect crystal's cell has 108 sites, and meshes that are about as dense. A learned potential proposed the defect's forms and the hops between them, some of several atoms at once, within about 4.5 Å of the boundary. An optimiser of ours then relaxed on r²SCAN's forces the forms that might be lowest, and the forms and saddles of the lowest routes, aiming at 0.03 eV/Å, on 6 k-points and with a Gaussian smearing of 0.25 eV. Those runs had no spin. Hops in which atoms pass from site to site in a ring round the cell were left out. Each relaxed hop was traced from end to end, in steps that move no atom by more than about 1 Å, so a short one may have no points but its ends and its top. No frequencies were calculated. Each energy is a single point on 30 k-points, with a search for lower electronic states, extrapolated from a smearing of 0.15 eV. There the program solves a few k-points and interpolates to the rest, and the search's trials take a coarser mesh. The other methods are such single points on r²SCAN's deciding structures, on 30 k-points, scaled to their own volume of Rh: PBEsol (360 eV, lengths × 0.9943) and RPBE (360 eV, lengths × 1.0142). Lengths, charges and moments are r²SCAN's. A route is a chain of hops that carries Al on without end, at least partly along the named direction, and its migration barrier is its highest point over that defect's lowest form. A guest and its vacancy or extra atom travel together, within about half the cell's width, so routes on which they part are left out. Each activation energy counts from the lowest state in its own cell, so where the boundary binds the mover it can have a higher one than the crystal and still carry more. An activation energy adds the cost of forming that defect from the lowest state of Al in the same cell, with the host's atoms taken from or given to the perfect crystal.", "known_errors": "In random cases without a gap, a second search, twice as hard and on another potential, changed the easiest direction's value by 0.03 eV on average (2% of the mean value), and by over 0.1 eV in 4 of 32, and the other direction's by 0.02 eV on average (1% of the mean value), and by over 0.1 eV in 3 of 32. In tests, mostly of metals' grain boundaries, a new search in a cell of about twice the area changed the easiest direction's value by 0.15 eV on average (8% of the mean value), and by over 0.1 eV in 7 of 12, and the other direction's by 0.13 eV on average (6% of the mean value), and by over 0.1 eV in 3 of 11. One ordered boundary or interface at 0 K isn't a real one, which is more disordered and has many routes.", "lab_check": "This sort missed its lab check, of activation energies in metals. Differences between guests in one metal were off by 0.41 eV, or 148% of their measured size. Differences between metals' self-diffusion were off by 0.50 eV, or 54% of their measured size. Most guests' measurements are of the triple product, which includes segregation, and were compared with the route's top over the guest in the perfect crystal. The median of three of our higher-energy boundaries stood for a polycrystal. Each was taken in its easiest direction, though a real polycrystal needs the harder ones too.", "clean_boundary": {"method": "r²SCAN", "crystal": "fcc", "sigma": 3, "disorientation_deg": 60.0, "energy_J_m2": 0.133, "excess_volume_A": 0.0, "work_of_separation_J_m2": 4.39, "roomiest_hole_radius_A": 1.9, "roomiest_hole_radius_in_the_bulk_A": 1.9, "repeat_in_coincidence_cells": 1, "found_by": "A search of 3,485 trials on interatomic potentials, ranked by the learned PET-MAD, varied the grains' slide, the boundary's number of atoms and its repeat, at the crystal's composition. r²SCAN relaxed the lowest candidates, and this is the lowest of those that ended soundly, or the simplest that ties with it."}, "in_the_perfect_crystal": [{"defect": "Al on a site", "searched": {"PET-MAD": {"starts": 5, "forms": 1}, "r²SCAN": {"forms": 1}}, "forms": [{"form": "A", "Al": {"neighbours_A": {"Rh": [2.68, 2.68, 2.68, 2.68, 2.68, 2.68, 2.68, 2.68, 2.68, 2.68, 2.68, 2.68]}, "next_atom_beyond_those_A": 3.79, "Voronoi_volume_A3": 13.6, "from_the_nearest_Rh_site_A": 0.0, "Bader_charge_e": 2.12}, "over_the_lowest_form_eV": {"r²SCAN": 0.0}}], "lowest_form_over_the_lowest_state_of_Al_here_eV": {"r²SCAN": 0.0, "PBEsol": 0.0, "RPBE": 0.0}}, {"defect": "Al in place of Rh, with one Rh vacancy", "searched": {"PET-MAD": {"starts": 20, "forms": 4, "paths": 9}, "r²SCAN": {"forms": 3, "paths": 2}}, "forms": [{"form": "A", "Al": {"neighbours_A": {"Rh": [2.66, 2.66, 2.66, 2.66, 2.68, 2.68, 2.68, 2.69, 2.69, 2.7, 2.7, 2.74]}, "next_atom_beyond_those_A": 3.76, "Voronoi_volume_A3": 13.7, "from_the_nearest_Rh_site_A": 0.05, "Bader_charge_e": 2.12}, "emptiest_Rh_site_before_it_was_emptied": {"neighbours_A": {"Rh": [2.69, 2.69, 2.69, 2.69, 2.69, 2.69, 2.69, 2.69, 2.69, 2.69, 2.69, 2.69]}, "next_atom_beyond_those_A": 3.8, "Voronoi_volume_A3": 13.7}, "nearest_atom_to_that_site_now_A": 2.64, "Al_to_that_A": 5.33, "over_the_lowest_form_eV": {"r²SCAN": 0.0}}, {"form": "B", "Al": {"neighbours_A": {"Rh": [2.63, 2.63, 2.63, 2.64, 2.67, 2.67, 2.71, 2.71, 2.71, 2.71, 2.74]}, "next_atom_beyond_those_A": 3.72, "Voronoi_volume_A3": 14.6, "from_the_nearest_Rh_site_A": 0.06, "Bader_charge_e": 2.07}, "emptiest_Rh_site_before_it_was_emptied": {"neighbours_A": {"Rh": [2.69, 2.69, 2.69, 2.69, 2.69, 2.69, 2.69, 2.69, 2.69, 2.69, 2.69, 2.69]}, "next_atom_beyond_those_A": 3.8, "Voronoi_volume_A3": 13.7}, "nearest_atom_to_that_site_now_A": 2.62, "Al_to_that_A": 2.62, "over_the_lowest_form_eV": {"r²SCAN": 0.07}}], "lowest_form_over_the_lowest_state_of_Al_here_eV": {"r²SCAN": 1.77, "PBEsol": 2.0, "RPBE": 1.66}, "main_hops": [{"hop": 1, "between_forms": ["B", "B"], "atoms_that_move_A": [["Al", 2.56]], "Al_at_the_top": {"neighbours_A": {"Rh": [2.4, 2.4, 2.4, 2.4]}, "next_atom_beyond_those_A": 2.94, "Voronoi_volume_A3": 16.8, "Bader_charge_e": 2.07}, "top_over_its_two_ends_eV": {"r²SCAN": [0.75, 0.75]}, "top_over_the_lowest_form_eV": {"r²SCAN": 0.82}}, {"hop": 2, "between_forms": ["B", "B"], "atoms_that_move_A": [["Rh", 2.62]], "Rh_at_the_top": {"neighbours_A": {"Al": [2.39], "Rh": [2.44, 2.48, 2.57, 2.79, 2.8, 3.04, 3.04]}, "next_atom_beyond_those_A": 3.39, "Voronoi_volume_A3": 17.2, "Bader_charge_e": -0.33}, "top_over_its_two_ends_eV": {"r²SCAN": [1.63, 1.63]}, "top_over_the_lowest_form_eV": {"r²SCAN": 1.7}}], "lowest_route_in_any_direction": {"hops_in_a_repeat": 4, "repeat_A": 2.69, "highest_hop": 2, "migration_barrier_eV": {"r²SCAN": 1.7, "PBEsol": 1.81, "RPBE": 1.55}}}, {"defect": "Al as an interstitial, or on a site beside an interstitial Rh atom", "not_calculated": "The learned potential put this defect's forms, and any routes that it found, over 1 eV above another's."}], "at_the_boundary": [{"defect": "Al on a site", "searched": {"PET-MAD": {"starts": 15, "forms": 3}, "r²SCAN": {"forms": 3}}, "forms": [{"form": "A", "Al": {"height_A": 2.19, "neighbours_A": {"Rh": [2.67, 2.67, 2.67, 2.67, 2.67, 2.67, 2.67, 2.67, 2.68, 2.69, 2.69, 2.69]}, "next_atom_beyond_those_A": 3.79, "Voronoi_volume_A3": 13.5, "from_the_nearest_Rh_site_A": 0.02, "Bader_charge_e": 2.13}, "over_the_lowest_form_eV": {"r²SCAN": 0.0}}, {"form": "B", "Al": {"height_A": 4.39, "neighbours_A": {"Rh": [2.67, 2.67, 2.67, 2.67, 2.67, 2.67, 2.68, 2.68, 2.68, 2.68, 2.68, 2.68]}, "next_atom_beyond_those_A": 3.79, "Voronoi_volume_A3": 13.5, "from_the_nearest_Rh_site_A": 0.01, "Bader_charge_e": 2.13}, "over_the_lowest_form_eV": {"r²SCAN": 0.1}}], "lowest_form_over_the_lowest_state_of_Al_here_eV": {"r²SCAN": 0.0, "PBEsol": 0.0, "RPBE": 0.0}}, {"defect": "Al in place of Rh, with one Rh vacancy", "searched": {"PET-MAD": {"starts": 59, "forms": 28, "paths": 80}, "r²SCAN": {"forms": 4, "paths": 4, "further_tops_looked_at": 10}}, "forms": [{"form": "A", "Al": {"height_A": 0.0, "neighbours_A": {"Rh": [2.67, 2.67, 2.67, 2.67, 2.67, 2.67, 2.69, 2.69, 2.69, 2.71, 2.71, 2.71]}, "next_atom_beyond_those_A": 3.8, "Voronoi_volume_A3": 13.7, "from_the_nearest_Rh_site_A": 0.01, "Bader_charge_e": 2.12}, "emptiest_Rh_site_before_it_was_emptied": {"height_A": 0.0, "neighbours_A": {"Rh": [2.69, 2.69, 2.69, 2.69, 2.69, 2.69, 2.69, 2.69, 2.69, 2.69, 2.69, 2.69]}, "next_atom_beyond_those_A": 3.8, "Voronoi_volume_A3": 13.8}, "nearest_atom_to_that_site_now_A": 2.64, "Al_to_that_A": 5.37, "over_the_lowest_form_eV": {"r²SCAN": 0.0}}, {"form": "B", "Al": {"height_A": 2.19, "neighbours_A": {"Rh": [2.67, 2.67, 2.67, 2.68, 2.68, 2.68, 2.68, 2.69, 2.69, 2.72, 2.72, 2.72]}, "next_atom_beyond_those_A": 3.79, "Voronoi_volume_A3": 13.7, "from_the_nearest_Rh_site_A": 0.01, "Bader_charge_e": 2.13}, "emptiest_Rh_site_before_it_was_emptied": {"height_A": 2.2, "neighbours_A": {"Rh": [2.68, 2.68, 2.68, 2.69, 2.69, 2.69, 2.69, 2.69, 2.69, 2.69, 2.69, 2.69]}, "next_atom_beyond_those_A": 3.8, "Voronoi_volume_A3": 13.7}, "nearest_atom_to_that_site_now_A": 2.64, "Al_to_that_A": 5.37, "over_the_lowest_form_eV": {"r²SCAN": 0.06}}, {"form": "C", "Al": {"height_A": 2.19, "neighbours_A": {"Rh": [2.62, 2.62, 2.63, 2.65, 2.66, 2.67, 2.7, 2.7, 2.7, 2.71, 2.73]}, "next_atom_beyond_those_A": 3.72, "Voronoi_volume_A3": 14.5, "from_the_nearest_Rh_site_A": 0.06, "Bader_charge_e": 2.08}, "emptiest_Rh_site_before_it_was_emptied": {"height_A": 2.2, "neighbours_A": {"Rh": [2.68, 2.68, 2.68, 2.69, 2.69, 2.69, 2.69, 2.69, 2.69, 2.69, 2.69, 2.69]}, "next_atom_beyond_those_A": 3.8, "Voronoi_volume_A3": 13.7}, "nearest_atom_to_that_site_now_A": 2.63, "Al_to_that_A": 2.63, "over_the_lowest_form_eV": {"r²SCAN": 0.15}}], "lowest_form_over_the_lowest_state_of_Al_here_eV": {"r²SCAN": 1.54, "PBEsol": 1.76, "RPBE": 1.44}, "main_hops": [{"hop": 1, "between_forms": ["C", "C"], "atoms_that_move_A": [["Al", 2.57]], "Al_at_the_top": {"height_A": 2.21, "neighbours_A": {"Rh": [2.38, 2.39, 2.4, 2.4]}, "next_atom_beyond_those_A": 2.92, "Voronoi_volume_A3": 16.7, "Bader_charge_e": 2.08}, "top_over_its_two_ends_eV": {"r²SCAN": [0.77, 0.77]}, "top_over_the_lowest_form_eV": {"r²SCAN": 0.92}}, {"hop": 2, "between_forms": ["C", "C"], "atoms_that_move_A": [["Rh", 2.59]], "Rh_at_the_top": {"height_A": 2.16, "neighbours_A": {"Al": [2.38], "Rh": [2.44, 2.49, 2.56, 2.77, 2.77, 3.03, 3.03]}, "next_atom_beyond_those_A": 3.38, "Voronoi_volume_A3": 17.1, "Bader_charge_e": -0.34}, "top_over_its_two_ends_eV": {"r²SCAN": [1.55, 1.55]}, "top_over_the_lowest_form_eV": {"r²SCAN": 1.69}}, {"hop": 3, "between_forms": ["C", "C"], "atoms_that_move_A": [["Rh", 2.58]], "Rh_at_the_top": {"height_A": 2.26, "neighbours_A": {"Al": [2.38], "Rh": [2.45, 2.48, 2.57, 2.76, 2.77]}, "next_atom_beyond_those_A": 3.05, "Voronoi_volume_A3": 17.1, "Bader_charge_e": -0.35}, "top_over_its_two_ends_eV": {"r²SCAN": [1.56, 1.56]}, "top_over_the_lowest_form_eV": {"r²SCAN": 1.71}}], "lowest_route_along_[1-10]": {"hops_in_a_repeat": 4, "repeat_A": {"[1-10]": 1.34, "[11-2]": 2.33}, "highest_hop": 3, "migration_barrier_eV": {"r²SCAN": 1.71, "PBEsol": 1.85, "RPBE": 1.58}}, "lowest_route_along_[11-2]": {"hops_in_a_repeat": 4, "repeat_A": {"[1-10]": 1.34, "[11-2]": 2.33}, "highest_hop": 3, "migration_barrier_eV": {"r²SCAN": 1.71, "PBEsol": 1.85, "RPBE": 1.58}}}, {"defect": "Al as an interstitial, or on a site beside an interstitial Rh atom", "not_calculated": "The learned potential put this defect's forms, and any routes that it found, over 1 eV above another's."}], "result": {"in the perfect crystal": {"carried_in_r²SCAN_by": "Al in place of Rh, with one Rh vacancy", "activation_energy_eV": {"r²SCAN": 3.47, "PBEsol": 3.81, "RPBE": 3.21}}, "along [1-10]": {"carried_in_r²SCAN_by": "Al in place of Rh, with one Rh vacancy", "activation_energy_eV": {"r²SCAN": 3.24, "PBEsol": 3.61, "RPBE": 3.02}}, "along [11-2]": {"carried_in_r²SCAN_by": "Al in place of Rh, with one Rh vacancy", "activation_energy_eV": {"r²SCAN": 3.24, "PBEsol": 3.61, "RPBE": 3.02}}, "segregation_energy_eV_negative_if_bound": {"r²SCAN": -0.08, "PBEsol": -0.08, "RPBE": -0.07}, "easiest_top_over_the_lowest_state_in_the_perfect_crystal_eV": {"r²SCAN": 3.16, "PBEsol": 3.54, "RPBE": 2.96}, "easiest_direction_less_the_perfect_crystal_eV": {"r²SCAN": -0.22, "PBEsol": -0.2, "RPBE": -0.18}, "agreement": "The methods agree on the sign. In r²SCAN, PBEsol and RPBE the activation energy is lower along the boundary. They span 0.04 eV, or 18% of the largest.", "with_the_segregation_energy_counted": {"about": "That difference plus the segregation energy is the change in the activation energy of the flux of Al, while it's dilute and in equilibrium with the perfect crystal. A strongly bound one soon fills its sites, and then gains less.", "easiest_direction_less_the_perfect_crystal_eV": {"r²SCAN": -0.31, "PBEsol": -0.27, "RPBE": -0.25}, "agreement": "The methods agree on the sign. In r²SCAN, PBEsol and RPBE that flux has a lower activation energy along the boundary. They span 0.06 eV, or 19% of the largest."}, "log10_rates": {"about": "The common logarithm of (kT/h) exp(−E/kT), per second, with that activation energy as E. The prefactor is assumed, and entropies and correlation are left out, so it may be off by a few powers of ten.", "at_100_C": {"easiest direction": {"r²SCAN": -30.9, "PBEsol": -35.9, "RPBE": -27.9, "spread": 8.0}, "perfect crystal": {"r²SCAN": -34.0, "PBEsol": -38.6, "RPBE": -30.5, "spread": 8.1}}, "at_400_C": {"easiest direction": {"r²SCAN": -11.1, "PBEsol": -13.9, "RPBE": -9.5, "spread": 4.4}, "perfect crystal": {"r²SCAN": -12.8, "PBEsol": -15.4, "RPBE": -10.9, "spread": 4.5}}}}, "structures": {"of": "Al in place of Rh, with one Rh vacancy, at the boundary, relaxed in r²SCAN", "cell_A": [[8.0623, 4.6548, 0.0], [-8.0623, 4.6548, 0.0], [0.0, 0.0, 26.3366]], "boundary_at_z_A": 13.17, "symbols": "Rh Rh Rh Rh Rh Rh Rh Rh Rh Rh Rh Rh Rh Rh Rh Rh Rh Rh Rh Rh Rh Rh Rh Rh Rh Rh Rh Rh Rh Rh Rh Rh Rh Rh Rh Rh Rh Rh Rh Rh Rh Rh Rh Rh Rh Rh Rh Rh Rh Rh Rh Rh Rh Rh Rh Rh Rh Rh Rh Rh Rh Rh Rh Rh Rh Rh Rh Rh Rh Rh Rh Rh Rh Rh Rh Rh Rh Rh Rh Rh Rh Rh Rh Rh Rh Rh Rh Rh Rh Rh Rh Rh Rh Rh Rh Rh Rh Rh Rh Rh Rh Rh Rh Rh Rh Rh Rh Rh Rh Rh Rh Rh Rh Rh Rh Rh Rh Rh Rh Rh Rh Rh Rh Rh Rh Rh Rh Rh Rh Rh Rh Rh Rh Rh Rh Rh Rh Rh Rh Rh Rh Rh Al", "lowest_form_A": [[-3.36, 5.82, 0.0], [-2.02, 3.49, 0.0], [-0.67, 5.82, 0.0], [0.67, 8.15, 0.0], [0.67, 3.49, 0.0], [2.02, 5.82, 0.0], [3.36, 8.15, 0.0], [2.02, 1.16, 0.0], [3.36, 3.49, 0.0], [4.7, 5.82, 0.0], [6.05, 3.49, 0.0], [7.39, 5.82, 0.0], [-4.7, 5.04, 2.2], [-2.02, 6.59, 4.4], [-3.36, 5.82, 6.6], [-4.7, 5.04, 8.8], [-2.02, 6.59, 11.0], [-2.02, 6.59, 15.34], [-4.7, 5.04, 17.54], [-3.36, 5.82, 19.74], [-2.02, 6.59, 21.94], [-4.7, 5.04, 24.13], [-3.36, 2.72, 2.2], [-0.68, 4.26, 4.4], [-2.02, 3.49, 6.6], [-3.37, 2.7, 8.78], [-0.66, 4.27, 10.98], [-2.01, 3.49, 13.17], [-0.66, 4.27, 15.35], [-3.37, 2.7, 17.55], [-2.02, 3.49, 19.74], [-0.67, 4.26, 21.94], [-3.36, 2.71, 24.13], [-2.02, 5.04, 2.2], [0.67, 6.59, 4.39], [-0.68, 5.81, 6.59], [-2.02, 5.04, 8.8], [0.69, 6.58, 11.01], [-0.65, 5.8, 13.17], [0.69, 6.58, 15.32], [-2.02, 5.04, 17.54], [-0.68, 5.81, 19.75], [0.67, 6.59, 21.94], [-2.02, 5.04, 24.13], [-0.67, 7.37, 2.2], [2.01, 8.92, 4.4], [0.67, 8.14, 6.6], [-0.67, 7.37, 8.78], [2.01, 8.9, 10.98], [0.68, 8.12, 13.17], [2.01, 8.9, 15.35], [-0.67, 7.37, 17.55], [0.67, 8.14, 19.74], [2.01, 8.92, 21.94], [-0.67, 7.37, 24.13], [-0.67, 2.71, 2.2], [2.01, 4.26, 4.39], [0.67, 3.49, 6.6], [-0.68, 2.71, 8.79], [2.01, 4.28, 11.01], [0.68, 3.51, 13.17], [2.01, 4.29, 15.32], [-0.68, 2.71, 17.54], [0.67, 3.49, 19.74], [2.01, 4.27, 21.94], [-0.67, 2.71, 24.13], [0.67, 5.04, 2.2], [3.36, 6.59, 4.39], [2.01, 5.82, 6.6], [0.67, 5.04, 8.8], [3.34, 6.58, 11.01], [3.34, 6.58, 15.32], [0.67, 5.04, 17.54], [2.01, 5.82, 19.74], [3.36, 6.59, 21.94], [0.67, 5.04, 24.13], [2.01, 7.37, 2.2], [4.7, 8.92, 4.4], [3.35, 8.14, 6.59], [2.02, 7.36, 8.8], [4.7, 8.92, 11.0], [3.33, 8.13, 13.17], [4.7, 8.92, 15.34], [2.02, 7.36, 17.54], [3.35, 8.14, 19.75], [4.7, 8.92, 21.94], [2.01, 7.37, 24.13], [0.67, 0.39, 2.2], [3.36, 1.94, 4.4], [2.01, 1.17, 6.6], [0.67, 0.39, 8.79], [3.35, 1.93, 11.0], [2.0, 1.15, 13.17], [3.35, 1.93, 15.34], [0.67, 0.39, 17.54], [2.01, 1.17, 19.74], [3.36, 1.94, 21.94], [0.67, 0.39, 24.13], [2.02, 2.71, 2.21], [4.7, 4.27, 4.4], [3.36, 3.49, 6.59], [2.0, 2.72, 8.78], [4.68, 4.27, 10.98], [3.35, 3.52, 13.17], [4.68, 4.27, 15.35], [2.0, 2.72, 17.56], [3.36, 3.49, 19.75], [4.7, 4.27, 21.94], [2.01, 2.71, 24.13], [3.36, 5.04, 2.2], [6.04, 6.59, 4.4], [4.7, 5.82, 6.6], [3.35, 5.04, 8.8], [6.03, 6.6, 10.98], [4.67, 5.82, 13.17], [6.03, 6.6, 15.36], [3.35, 5.04, 17.54], [4.7, 5.82, 19.74], [6.04, 6.59, 21.94], [3.36, 5.04, 24.13], [4.7, 2.71, 2.2], [7.39, 4.26, 4.4], [6.05, 3.48, 6.6], [4.7, 2.71, 8.8], [7.38, 4.25, 10.98], [6.03, 3.5, 13.17], [7.38, 4.25, 15.36], [4.7, 2.71, 17.54], [6.05, 3.48, 19.74], [7.39, 4.26, 21.94], [4.7, 2.71, 24.13], [6.04, 5.04, 2.21], [8.73, 6.59, 4.39], [7.39, 5.82, 6.59], [6.04, 5.04, 8.79], [8.74, 6.6, 10.98], [7.38, 5.82, 13.17], [8.74, 6.6, 15.36], [6.04, 5.04, 17.54], [7.39, 5.82, 19.74], [8.73, 6.59, 21.94], [6.04, 5.04, 24.13], [-3.36, 5.81, 13.17]], "top_of_the_easiest_route_A": [[-3.36, 5.82, 0.0], [-2.02, 3.49, 0.0], [-0.67, 5.82, 0.0], [0.67, 8.15, 0.0], [0.67, 3.49, 0.0], [2.02, 5.82, 0.0], [3.36, 8.15, 0.0], [2.02, 1.16, 0.0], [3.36, 3.49, 0.0], [4.7, 5.82, 0.0], [6.05, 3.49, 0.0], [7.39, 5.82, 0.0], [-4.7, 5.04, 2.2], [-2.01, 6.59, 4.39], [-3.33, 5.8, 6.6], [-4.67, 5.03, 8.8], [-3.4, 5.81, 13.18], [-2.06, 6.62, 15.38], [-4.73, 5.05, 17.55], [-3.38, 5.83, 19.75], [-2.03, 6.6, 21.95], [-4.71, 5.05, 24.13], [-3.35, 2.71, 2.2], [-0.66, 4.26, 4.38], [-2.0, 3.49, 6.6], [-3.32, 2.71, 8.8], [-2.03, 3.51, 13.15], [-0.71, 4.28, 15.36], [-3.39, 2.72, 17.55], [-2.04, 3.5, 19.75], [-0.69, 4.27, 21.95], [-3.37, 2.72, 24.14], [-2.01, 5.04, 2.2], [0.68, 6.59, 4.38], [-0.65, 5.8, 6.57], [-1.95, 5.03, 8.84], [-0.18, 5.53, 10.91], [-0.74, 5.85, 13.27], [0.64, 6.61, 15.36], [-2.05, 5.05, 17.56], [-0.7, 5.83, 19.75], [0.66, 6.6, 21.95], [-2.02, 5.05, 24.14], [-0.67, 7.36, 2.2], [2.02, 8.91, 4.39], [0.68, 8.13, 6.6], [-0.63, 7.31, 8.84], [2.0, 8.89, 10.98], [0.64, 8.14, 13.15], [1.98, 8.94, 15.36], [-0.7, 7.38, 17.56], [0.65, 8.16, 19.75], [2.0, 8.93, 21.94], [-0.68, 7.37, 24.14], [-0.66, 2.71, 2.2], [2.03, 4.25, 4.38], [0.68, 3.46, 6.56], [-0.65, 2.7, 8.8], [2.05, 4.24, 10.94], [0.6, 3.54, 13.09], [1.98, 4.28, 15.34], [-0.7, 2.73, 17.55], [0.65, 3.5, 19.75], [2.0, 4.27, 21.95], [-0.68, 2.72, 24.14], [0.68, 5.04, 2.2], [3.37, 6.59, 4.39], [2.04, 5.82, 6.56], [0.75, 5.0, 8.67], [3.3, 6.62, 10.96], [1.93, 5.84, 13.09], [3.32, 6.61, 15.35], [0.64, 5.05, 17.55], [1.99, 5.83, 19.75], [3.34, 6.6, 21.94], [0.66, 5.05, 24.14], [2.02, 7.36, 2.2], [4.71, 8.91, 4.4], [3.38, 8.14, 6.6], [2.04, 7.36, 8.8], [4.77, 8.93, 10.98], [3.32, 8.15, 13.16], [4.67, 8.93, 15.37], [1.98, 7.38, 17.55], [3.34, 8.15, 19.75], [4.69, 8.93, 21.95], [2.01, 7.38, 24.13], [0.68, 0.38, 2.2], [3.37, 1.93, 4.39], [2.03, 1.15, 6.59], [0.69, 0.35, 8.8], [3.32, 1.93, 10.97], [1.97, 1.18, 13.16], [3.32, 1.96, 15.37], [0.64, 0.4, 17.55], [1.99, 1.18, 19.75], [3.34, 1.95, 21.94], [0.66, 0.39, 24.14], [2.02, 2.71, 2.2], [4.72, 4.26, 4.39], [3.36, 3.48, 6.57], [2.02, 2.69, 8.78], [4.69, 4.3, 10.97], [3.33, 3.5, 13.16], [4.66, 4.28, 15.37], [1.98, 2.73, 17.55], [3.33, 3.5, 19.75], [4.69, 4.27, 21.94], [2.0, 2.72, 24.14], [3.37, 5.04, 2.2], [6.06, 6.59, 4.4], [4.72, 5.81, 6.59], [3.38, 5.04, 8.78], [6.06, 6.61, 10.98], [4.66, 5.83, 13.16], [6.01, 6.61, 15.36], [3.32, 5.06, 17.55], [4.68, 5.83, 19.75], [6.03, 6.6, 21.94], [3.35, 5.05, 24.14], [4.71, 2.71, 2.2], [7.4, 4.26, 4.4], [6.07, 3.47, 6.6], [4.71, 2.71, 8.78], [7.41, 4.2, 10.98], [6.02, 3.51, 13.17], [7.37, 4.28, 15.37], [4.67, 2.73, 17.56], [6.02, 3.5, 19.75], [7.38, 4.27, 21.95], [4.69, 2.72, 24.14], [6.06, 5.04, 2.2], [8.74, 6.58, 4.39], [7.4, 5.8, 6.6], [6.07, 5.01, 8.8], [8.67, 6.62, 10.96], [7.36, 5.83, 13.16], [8.7, 6.62, 15.35], [6.02, 5.06, 17.55], [7.37, 5.83, 19.75], [8.72, 6.6, 21.94], [6.04, 5.05, 24.13], [-2.24, 6.71, 11.02]]}, "run_times": ["search for forms and paths on the learned potential PET-MAD, 13 runs (107 to 144 atoms): 2 to 953 s each on 8 vCPUs (AMD EPYC, Intel Xeon).", "search for forms and paths on the learned potential PET-MAD, 2 runs (143 to 145 atoms): 388 to 1,946 s each on 16 vCPUs (AMD EPYC).", "force constants on the learned potential PET-MAD, from which DFT's optimiser starts, 7 runs (143 to 144 atoms): 41 to 143 s each on 8 vCPUs (AMD EPYC, Intel Xeon).", "r²SCAN relaxations of forms, paths and saddles in the DFT code, 10 runs (143 to 144 atoms): 9 to 76 s each on one H100.", "r²SCAN single point, with a search for lower electronic states, in the DFT code, 13 runs (107 to 144 atoms): 33 to 67 s each on one H100.", "PBEsol stresses of the perfect crystal, for its lattice, in the DFT code (1 atoms): 6 s on 16 vCPUs (AMD EPYC).", "PBEsol single point, with a search for lower electronic states, in the DFT code, 4 runs (143 to 144 atoms): 25 to 42 s each on one H100.", "RPBE stresses of the perfect crystal, for its lattice, in the DFT code (1 atoms): 5 s on 16 vCPUs (AMD EPYC).", "RPBE single point, with a search for lower electronic states, in the DFT code, 4 runs (143 to 144 atoms): 29 to 32 s each on one H100.", "r²SCAN single point, with a search for lower electronic states, in the DFT code, 2 runs (108 to 144 atoms): 39 to 54 s each on one H200.", "PBEsol single point, with a search for lower electronic states, in the DFT code (144 atoms): 29 s on one H200.", "RPBE single point, with a search for lower electronic states, in the DFT code (144 atoms): 31 s on one H200.", "r²SCAN relaxations of forms, paths and saddles in the DFT code, 5 runs (107 to 108 atoms): 443 to 1,159 s each on 8 vCPUs (Intel Xeon).", "PBEsol single point, with a search for lower electronic states, in the DFT code, 4 runs (107 to 108 atoms): 139 to 449 s each on 8 vCPUs (AMD EPYC, AMD EPYC 9755, Intel Xeon).", "RPBE single point, with a search for lower electronic states, in the DFT code, 4 runs (107 to 108 atoms): 259 to 622 s each on 8 vCPUs (AMD EPYC, Intel Xeon)."]}